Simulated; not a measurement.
{"formula": "Ca4Pd3", "space_group": "C2/c", "property": "orbital make-up of the electronic states", "method": {"name": "r²SCAN, with Löwdin's projections of the states", "program": "our DFT code", "known_error": "In our tests on 61 crystals, our DFT code and VASP agreed within 0.05 eV on a centre and 1 point on a share nine times in ten, but another choice of orbitals often changes a share by 10 to 60% of itself, and typically moves a centre by 0.1 eV, or by 0.3 for an early metal's d and 0.7 for a metal's p."}, "notes": ["Our DFT code projects the states on free atoms' orbitals, made orthogonal by Löwdin's method, and our own script averages over energy, so counts and shares are approximate.", "A shell's centre is the mean energy of the middle 80% of its filled states, over all its element's atoms, and its marks are the means around their 10% and 90% points. Its count includes its share of the bonds, so a formally empty shell has one too.", "Energies are from the Fermi level, and states are counted down to −12 eV. A shell may have gaps between its marks, so its centre is a mean and needn't be a level. Weight in a distant band can pull a mark far out, and the centre too.", "Densities of states are of both spins, and are converged to about 5%, except beside narrow peaks and in dips. Those at the Fermi level are averaged over about 0.1 eV, so beside a steep edge they take in its tail.", "The empty d shell of Ca is projected on for the shares, and not for the counts.", "The d shell of Ca is wide enough to take in part of the neighbours' states, so its weight at the Fermi level can be too high."], "caution": "Some of these results are doubtful; see the notes after them.", "values": {"filled_shells": {"Pd 4d": {"electrons_per_atom": 9.7, "centre_eV": -2.85, "lower_mark_eV": -3.6, "upper_mark_eV": -2.0}}, "states_at_the_fermi_level_per_eV_per_atom": 0.46, "mean_states_per_eV_per_atom_in_ranges_from_the_fermi_level": {"−1.5 to 0 eV": 0.39, "−0.3 to 0 eV": 0.42, "0 to 0.3 eV": 0.41, "0 to 1.5 eV": 0.61}, "shares_at_the_fermi_level_percent": {"Ca 3d": 45, "Pd 4d": 11, "the rest": 44}, "states_at_the_fermi_level_per_eV_per_atom_of_its_element": {"Ca 3d": 0.36, "Pd 4d": 0.11}}, "structure": {"cell": {"a": 9.154, "b": 7.235, "c": 10.86, "beta": 96.89}, "sites": [["Ca", "8f", 0.04, 0.2415, 0.4796], ["Ca", "8f", 0.2101, 0.3932, 0.7846], ["Pd", "4e", 0, 0.9346, 0.25], ["Pd", "8f", 0.2398, 0.0675, 0.9452]], "relaxed_in": "r²SCAN", "starting_structure": "a guess, made by putting other elements into another crystal's structure, and relaxing or resizing it with learned potentials"}, "ground_state": {"method": "r²SCAN", "program": "our DFT code", "energy_above_hull_meV_per_atom": 6, "magnetic_order": "none"}, "notes_on_the_results": {"notes": ["Within 1.5 eV of the Fermi level the density of states, per eV and atom and averaged over about 0.1 eV, is highest (0.85) at the upper end of that range. Within 1.5 eV of the Fermi level it is lowest (0.32) at −1.05 eV.", "The rest of the states lies in shells that aren't named, such as most elements' outer s, or in no orbital, as between the atoms. At the Fermi level it is so large that the named shells are a poor description. Most metals' empty p shells aren't projected on, so their neighbours' counts and shares take in part of that weight.", "The remaining notes are on the crystal's structure and ground state.", "An estimate puts this formula's other structure higher. It rests on a stored DFT result in ABINIT's r²SCAN, shifted by a fit to the scale of our DFT code's r²SCAN. Only the shift depends on a structure that a learned potential relaxed."]}, "run_times": {"this_property": ["Our DFT code, r²SCAN single point with density of states, 2 runs (14 atoms, 196 k-points, 864-point k-mesh for the density of states): 61 to 63 s each on 16 vCPUs (AMD EPYC).", "Of these, the runs added for the analysis of the shells (methods run: r²SCAN) used 17 vCPU-minutes.", "Of these, the runs added for the analysis of the Fermi level (methods run: r²SCAN) used 16 vCPU-minutes.", "A calculation may also rest on runs that weren't added for it."]}}